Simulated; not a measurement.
{"formula": "YMnSi2", "space_group": "Cmcm", "property": "plasma frequency and Fermi velocity", "method": {"name": "r²SCAN", "program": "The DFT code and BoltzTraP2 26.3.1", "known_error": "In our tests on 28 metals, its plasma frequencies missed the measured ones by 13% in the median and were mostly too high, most of all in the magnets Fe and FeSn, at 1.7 and 2.6 times the measured."}, "notes": ["BoltzTraP2 interpolated the bands from 939 irreducible k-points. The sums over the Fermi surface are at 300 K, without spin–orbit coupling. The plasma frequency is Drude's, unscreened. All electrons are taken to have one mean free path λ, which isn't calculated. Correlations that make electrons heavier are left out.", "These are the figures of the magnetic order that is given, and can change much with that order.", "The remaining notes are on the crystal's structure and ground state.", "r²SCAN can give a metal moments that are too large, or that the real one lacks, and can choose the wrong order."], "caution": "The crystal's structure or ground state is in some doubt; see the notes after the results.", "values": {"plasma_frequency_eV": 2.38, "rms_fermi_velocity_1e5_m_per_s": 3.59, "resistivity_times_mean_free_path_1e-16_ohm_m2": 33.8, "lowest_plasma_frequency_eV": 2.19, "highest_plasma_frequency_eV": 2.58, "resistivity_times_mean_free_path_along_best_axis_1e-16_ohm_m2": 29.7, "resistivity_times_mean_free_path_along_worst_axis_1e-16_ohm_m2": 43.6}, "structure": {"cell": {"a": 3.931, "b": 17.389, "c": 3.931}, "sites": [["Y", "4c", 0, 0.1007, 0.25], ["Mn", "4c", 0, 0.7494, 0.25], ["Si", "4c", 0, 0.3265, 0.25], ["Si", "4c", 0, 0.4644, 0.25]], "relaxed_in": "r²SCAN", "starting_structure": "a guess, made by putting other elements into another crystal's structure, and relaxing or resizing it with learned potentials"}, "ground_state": {"method": "r²SCAN", "program": "dft", "energy_above_hull_meV_per_atom": 0, "magnetic_order": "antiferromagnetic", "kind_of_order_is_decided_in_this_method": false}, "notes_on_the_results": {"notes": ["The plasma frequency is 2.58 eV along c, 2.34 along a and 2.19 along b, with a root mean square of 2.38. On their own k-mesh, these sums have 0.28 states per eV and atom at the Fermi level.", "The resistivity times λ is 29.7 × 10⁻¹⁶ Ω m² along c, 31.0 along a and 43.6 along b, with a harmonic mean of 33.8.", "The remaining notes are on the crystal's structure and ground state.", "The magnetic order is undecided, since the lowest states are too close to rank with confidence."]}, "run_times": {"this_property": ["r²SCAN single point with band energies, 8 runs (16 atoms, 400 k-points, spin-polarised): from 24 s (bands at 70 k-points) to 70 s (bands at 320 k-points) on 16 vCPUs (AMD EPYC), summing to 7.3 min.", "BoltzTraP2, band interpolation and Boltzmann transport, 4 runs (16 atoms, 16 bands): from 4 s (70 irreducible k-points) to 8 s (939 irreducible k-points) on 4 vCPUs, summing to 22 s.", "Together these used 2.0 vCPU-hours."]}}